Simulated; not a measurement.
{"property": "segregation of a dopant, solute or vacancy to a planar fault", "host": "GaP", "host_structure": "zinc-blende", "fault": "antiphase boundary on (1 1 0)", "guest": "Si on a site of Ga, at a charge of +1", "series": ["Guests on sites of Ga at the antiphase boundary on (1 1 0) in zinc-blende GaP"], "definition": "A segregation energy is that of the cell with the guest at a site, less that with it at the reference, 8.7 Å from the fault's middle. A negative one means that the fault binds the guest. The two elements change places across the boundary, so that as built like atoms bond, as many of each. As the clean fault relaxed, its two sides moved 0.4 Å sideways from the ideal structure's. The cell has a uniform background of opposite charge, and no free carriers. The record is for this charge alone, which needn't be the stable one.", "method": "r²SCAN in VASP 6.6.1, with plane waves and PAW, in a fixed periodic cell of 216 sites, in which the faults lie 17 Å apart and the guest 10.9 Å from its images. The learned potential PET-MAD, which knows no charge, relaxed 20 starts, with the guest or its neighbours pushed off each site. r²SCAN relaxed every atom, from each ideal site, shaken and without symmetry. It took the PAW files P, Ga and Si, and our own optimiser moved the atoms. Any Bader charges are critic2's, on VASP's grid, and any moments are within the PAW spheres. The plane waves had a cutoff of 350 eV, with Gaussian smearing of 0.01 eV, and energies are taken to zero width. The k-mesh was 2×2×1, shifted off Γ. Each final structure was run with and without spin, unless it had closed shells and a gap of over 0.4 eV, and the lower state kept. HSE06 and PBEsol repeated the main sites as single points on r²SCAN's structures, at 350 and 350 eV. The structures were scaled by 1.001 for PBEsol, which brings the pure host to that functional's own volume. HSE06 began from r²SCAN's spin, at the one k-point (¼, ¼, ¼) and with a coarser grid for the orbitals, and its energies add r²SCAN's change from those to its own mesh and grid. There is no spin–orbit coupling, and no vibration or temperature. Neighbours are listed out to 2.89 Å, or to 1.22 times the nearest one's distance if that is more. The clean fault's and the perfect crystal's values are from smaller cells, with their own meshes and cutoffs. VASP's warning BRMIX is harmless where it comes from starting a charged cell with neutral atoms' densities.", "known_errors": "No segregation energy has been checked against a measurement. Wider or longer cells moved ten guests' energies by 0.003 eV (3%) on average, and at most by 0.019. A search with about three times the starts, and harder shakes, changed one of 32 cases drawn at random by over 0.01 eV: an interstitial H, by 0.08. None of those guests had a lone pair. Any checks and tests that are quoted were made in another program, our DFT code, on like cells. On 33 cases in semiconductors, the two programs' segregation energies differed on average by 0.005 eV (2%) in r²SCAN and 0.004 (2%) in HSE06, and at most by 0.04 of 1.5 eV.", "doubts": ["Some of these results are doubtful; see the notes after them."], "segregation_energy_on_the_site_nearest_the_fault's_middle_eV": {"r2SCAN": -0.136, "HSE06": -0.15, "PBEsol": -0.087}, "agreement": "The methods agree on the sign. They span 0.063, or 51% of their mean size.", "sites": [{"height_ang": -0.92, "segregation_energy_eV": {"r2SCAN": -0.136, "HSE06": -0.15, "PBEsol": -0.087}, "r2SCAN": {"without_the_guest": {"neighbours_ang": "1 P at 2.362, 2 P at 2.398, 1 Ga at 2.407"}, "neighbours_ang": "1 P at 2.274, 2 P at 2.319, 1 Ga at 2.450", "move_off_the_site_ang": 0.04, "bader_charge_e": 1.2, "gap_on_a_mesh_that_misses_the_band_edges_eV": 1.34}}, {"height_ang": -2.88, "segregation_energy_eV": {"r2SCAN": 0.118, "HSE06": 0.122, "PBEsol": 0.117}, "r2SCAN": {"without_the_guest": {"neighbours_ang": "2 P at 2.364, 1 P at 2.380, 1 P at 2.406"}, "neighbours_ang": "2 P at 2.282, 1 P at 2.291, 1 P at 2.332", "move_off_the_site_ang": 0.01, "bader_charge_e": 1.8, "gap_on_a_mesh_that_misses_the_band_edges_eV": 1.36}}, {"height_ang": -4.86, "segregation_energy_eV": {"r2SCAN": -0.035}, "r2SCAN": {"without_the_guest": {"neighbours_ang": "1 P at 2.353, 1 P at 2.359, 2 P at 2.367"}, "neighbours_ang": "1 P at 2.268, 1 P at 2.277, 2 P at 2.288", "move_off_the_site_ang": 0.01, "bader_charge_e": 1.8, "gap_on_a_mesh_that_misses_the_band_edges_eV": 1.44}}, {"height_ang": -6.76, "segregation_energy_eV": {"r2SCAN": 0.056}, "r2SCAN": {"without_the_guest": {"neighbours_ang": "2 P at 2.367, 2 P at 2.375"}, "neighbours_ang": "4 P at 2.288", "move_off_the_site_ang": 0.01, "bader_charge_e": 1.8, "gap_on_a_mesh_that_misses_the_band_edges_eV": 1.53}}, {"height_ang": 8.7, "role": "the reference", "stands_at_eV": 0.0, "r2SCAN": {"without_the_guest": {"neighbours_ang": "2 P at 2.361, 2 P at 2.368"}, "neighbours_ang": "2 P at 2.276, 2 P at 2.289", "move_off_the_site_ang": 0.01, "bader_charge_e": 1.8, "gap_on_a_mesh_that_misses_the_band_edges_eV": 1.6}}], "clean_fault_r2SCAN": {"energy_mJ_per_m2": 569, "expansion_along_the_normal_ang": 0.016, "volume_for_each_site_ang3": 20.44}, "perfect_crystal_r2SCAN": {"space_group": "F-43m (216)", "unstrained_cell_to_which_the_indices_refer": {"a_ang": 5.466, "b_ang": 5.466, "c_ang": 5.466, "alpha": 90.0, "beta": 90.0, "gamma": 90.0}, "bulk_modulus_at_fixed_shape_and_sites_GPa": 91, "unstrained_gap_on_its_own_denser_mesh_eV": 1.9}, "structures_r2SCAN": {"about": "The atoms are those nearest the guest, in Å from it, with z along the fault's normal.", "cell_ang": [[0.0, 10.933, 0.0], [-11.596, 0.0, 0.0], [0.0, 0.0, 34.819]], "at_a_height_of_-0.92_ang": ["Si 0.000 0.000 0.000", "P -0.001 -1.222 -1.917", "P 1.888 1.347 -0.015", "P -1.888 1.347 -0.015", "Ga 0.000 -1.567 1.883", "P -1.910 2.447 1.913", "P 1.911 2.447 1.913", "Ga 1.954 -2.628 -1.910", "Ga -1.955 -2.629 -1.911", "Ga 3.880 -0.068 0.028", "Ga -3.880 -0.069 0.028", "P 0.001 -0.329 3.878", "Ga -0.001 0.113 -3.907", "Ga 1.915 2.832 -1.961", "Ga -1.916 2.832 -1.961", "P 1.930 -2.979 1.899", "P -1.930 -2.979 1.899", "Ga 0.001 3.897 1.878"], "at_the_reference": ["Si 0.000 0.000 0.000", "P 0.000 1.312 1.859", "P 0.000 1.312 -1.860", "P 1.870 -1.321 0.000", "P -1.869 -1.321 0.000", "Ga 0.000 -0.033 -3.850", "Ga 0.000 -0.032 3.850", "Ga 1.950 2.724 -1.923", "Ga 1.950 2.724 1.922", "Ga -1.950 2.724 1.922", "Ga -1.950 2.724 -1.923", "Ga 1.912 -2.728 1.964", "Ga -1.911 -2.728 -1.964", "Ga -1.911 -2.728 1.964", "Ga 1.912 -2.729 -1.964", "Ga 3.874 0.029 0.000", "Ga -3.874 0.029 0.000"]}, "notes_on_the_results": {"doubts": ["The two farthest sites differ by 0.056 eV, or 41% of the largest energy near the fault, so the reference is that uncertain."]}, "run_times": ["r²SCAN relaxation of the perfect crystal, in VASP (2 atoms): 101 s on 16 vCPUs (AMD EPYC).", "a search of a boundary's structures on the learned potential PET-MAD (36 atoms): 53 s on 16 vCPUs (AMD EPYC).", "r²SCAN relaxation of a fault, with single points of it and of the perfect crystal, in VASP (36 atoms): 2,203 s on 32 vCPUs (AMD EPYC).", "a search of a guest's sites and forms on the learned potential PET-MAD (216 atoms): 111 s on 16 vCPUs (AMD EPYC).", "r²SCAN runs of the wide cell without a guest, in VASP, 2 runs (216 atoms): 542 to 2,933 s each on 32 vCPUs (AMD EPYC).", "r²SCAN relaxation and single point of a guest at one site, in VASP, 5 runs (216 atoms): 1,337 to 2,973 s each on 32 vCPUs (AMD EPYC, Intel Xeon).", "HSE06 single points on r²SCAN's structures, in VASP, 3 runs (216 atoms): 2,140 to 2,918 s each on 32 vCPUs (AMD EPYC).", "PBEsol search for the perfect crystal's volume, in VASP (2 atoms): 11 s on 16 vCPUs (AMD EPYC).", "PBEsol single points on r²SCAN's structures, in VASP, 3 runs (216 atoms): 273 to 323 s each on 32 vCPUs (AMD EPYC, Intel Xeon)."]}